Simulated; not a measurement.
{"property": "nucleation of a metal on a surface: a small cluster, flat against heaped", "metal": "Mn", "atoms": 5, "substrate": "bare θ-TaN(0001), ending in Ta", "series": ["Mn clusters on bare θ-TaN(0001), ending in Ta, by the number of atoms", "Clusters of 5 atoms on bare θ-TaN(0001), ending in Ta, by the metal", "Clusters of 5 Mn atoms, by the substrate"], "slab": "The slab was cut from the bulk crystal, with 7 atomic layers, and Ta outermost on both sides. The lowest 3 are held at the bulk's places. Its cell has 84 atoms. θ-TaN has the structure of WC, and isn't the usual hexagonal phase, ε. Barrier films are mostly cubic or amorphous.", "method": "Plane-wave PAW DFT, with a dipole correction, a 3×3 k-mesh and 0.15 eV of Gaussian smearing, from which the energies are extrapolated to none. PBEsol (cutoff 510 eV) chose the structures. r²SCAN+rVV10 (510 eV) and RPBE (510 eV) relaxed those again wherever they give a value, with no wider search. All are on r²SCAN+rVV10's lattice. In the DFT code each final energy had a search for lower electronic states with collinear spins, which doesn't try every magnetic order. There is no spin–orbit, zero-point or thermal term, and no vibrations were calculated. The free atom is in each method's lowest state, which needn't be the real atom's.", "search": "The learned potentials PET-MAD-S v1.6.0 and PET-OMat-S v1.0.0 (with D3) and a third one relaxed 470 random, grown and altered starts, and any that split or came within 4.3 Å of its periodic image was dropped. PBEsol at 450 eV on a 2×2 k-mesh shifted off Γ began to relax 25 of their low structures, and went on with 12, of which 3 had the full settings. A potential also chose some of the relaxations' steps, but every structure here ends on DFT's own forces (at most 0.06 eV/Å, or 0.08 in the other relaxed methods). In r²SCAN+rVV10 the lone adatom is a lower one, at another site or spin than the one that is printed, from a separate search for its diffusion in the same cell. The clusters had no such search, so that is left out of the agreement on the binding's sign.", "definitions": "A cluster is heaped if an atom sits on top of others, or stands over 1.2 Å above one and clearly further from the slab, so an upright one counts. Any other is called flat, and can be tilted, puckered or even three-dimensional. Either may be a saddle. One under which a bond of the slab has parted counts apart, as reacted. Reactions, alloying and defects weren't searched for. But for their difference, the energies are of the lower of flat and heaped, and a positive binding is a gain.", "known_errors": "This method missed our own marks against measurements. In r²SCAN+rVV10, dimers' binding on metals had a median error of 47% (0.09 eV; always guessing the measured median gives 34%), too strong in 6 of 14, with the right sign in 10 of 11 changes over 0.1 eV. Lone atoms' binding, nearly all on metals, had a median error of 26% (0.53 eV; always guessing the measured median gives 15%), too strong in 21 of 26, with the right sign in 48 of 62 changes over 0.1 eV. Whether the flat cluster of six is the lower gave the observed wetting in 50 of 59 pairs, and wrongly said 'wets' in 9 and 'does not wet' in 0, while guessing that metals alone are wetted gets 50. No nitride, silica or passivated face was among these. A search of twice the effort from another seed, on 25 random pairs of this sort, ended over 0.1 eV lower for 8 of 129 structures and as much higher for 1 (by at most 1.2 eV, or 11% of that one's binding against free atoms). It found 6 forms that the first hadn't, and missed 3. With a denser mesh (and a metal one layer thicker) or a wider sheet, the binding per atom of 12 clusters of four against free atoms moved by at most 0.09 eV (2%). Heaped less flat moved by at most 0.11 eV (10% of its mean size), but for one case whose new search missed the lowest heap, by 2.0 eV.", "doubts": ["Some of these results are doubtful; see the notes after them."], "energies_eV": {"heaped less flat, for the whole cluster (positive if flat is lower)": {"PBEsol": 1.54, "r²SCAN+rVV10": 1.14, "RPBE": 1.19}, "binding per atom, against lone adatoms": {"PBEsol": 0.38, "r²SCAN+rVV10": -0.01, "RPBE": 0.14}, "binding of the last atom, against a lone adatom": {"PBEsol": 0.65, "r²SCAN+rVV10": -0.14, "RPBE": 0.16}, "binding per atom, against free atoms": {"PBEsol": 4.15, "r²SCAN+rVV10": 3.6, "RPBE": 3.16}, "binding against two clusters, of 3 and 2 atoms": {"PBEsol": 0.6, "r²SCAN+rVV10": 0.43, "RPBE": 0.38}}, "agreement_on_the_sign": {"heaped less flat, for the whole cluster (positive if flat is lower)": "all 3 methods agree", "binding per atom, against lone adatoms": "all 2 methods agree"}, "changes_of_form": ["Of the heaped structures that PBEsol followed, 6 became flat. So the one that is given may be barely stable, or a saddle."], "structures_in_PBEsol": {"surface_cell_ang": [[10.15, 0.0], [-5.07, 8.79]], "flat": {"shape": "planar", "raised_atoms": 0, "distances_between_neighbours_ang": [2.25, 2.25, 2.39, 2.39, 2.77, 2.95], "each_atom's_nearest_in_the_slab_ang": ["Ta 2.62, Ta 2.64, Ta 2.80", "Ta 2.62, Ta 2.64, Ta 2.80", "Ta 2.65, Ta 2.78, Ta 2.79", "Ta 2.44, Ta 2.44", "Ta 2.65, Ta 2.78, Ta 2.79"], "heights_over_the_clean_slab's_highest_atom_but_H_ang": [2.08, 2.08, 2.16, 1.89, 2.16], "largest_move_of_a_slab_atom_but_H_ang": 0.06, "bader_charge_e": -0.78, "atoms'_Hirshfeld_moments_muB": [3.1, 3.1, 3.7, -0.7, 3.7], "moment_of_the_cell_muB": 11.9, "work_function_eV": 3.9, "binding_within_the_cluster_lifted_off_and_frozen_eV": 6.65, "binding_of_that_frozen_cluster_to_the_slab_eV": 14.09, "distance_to_its_periodic_image_ang": 6.1, "atoms_from_its_middle_ang": ["Mn -0.38 -2.28 0.01", "Mn 2.17 -0.81 0.01", "Mn -2.12 0.89 0.08", "Mn 0.05 -0.08 -0.18", "Mn 0.29 2.28 0.08"], "nearest_slab_atoms_ang": ["Ta 1.28 0.83 -2.08", "Ta -1.36 -0.69 -2.08", "Ta 1.23 -2.14 -2.05", "Ta -1.32 -3.60 -2.08", "Ta 3.78 -0.66 -2.08", "Ta -1.31 2.28 -2.03", "Ta 1.23 3.75 -2.08", "Ta -3.86 0.81 -2.08"]}, "heaped": {"shape": "three-dimensional", "raised_atoms": 1, "distances_between_neighbours_ang": [2.21, 2.22, 2.34, 2.48, 2.58, 2.68, 2.72, 3.07], "each_atom's_nearest_in_the_slab_ang": ["Ta 2.39, Ta 2.58, Ta 2.60", "Ta 3.37", "Ta 2.52, Ta 2.56", "Ta 2.58, Ta 2.58, Ta 2.95", "Ta 2.59, Ta 2.61, Ta 2.95"], "heights_over_the_clean_slab's_highest_atom_but_H_ang": [1.86, 3.24, 2.04, 2.07, 2.07], "largest_move_of_a_slab_atom_but_H_ang": 0.06, "bader_charge_e": -0.75, "atoms'_Hirshfeld_moments_muB": [1.4, -2.9, 2.7, -3.2, 3.2], "moment_of_the_cell_muB": 1.0, "work_function_eV": 4.12, "binding_within_the_cluster_lifted_off_and_frozen_eV": 7.39, "binding_of_that_frozen_cluster_to_the_slab_eV": 11.82, "distance_to_its_periodic_image_ang": 6.2, "atoms_from_its_middle_ang": ["Mn 0.27 1.84 -0.40", "Mn 0.00 0.12 0.98", "Mn -0.32 -1.72 -0.21", "Mn 2.04 -0.66 -0.19", "Mn -2.00 0.42 -0.19"], "nearest_slab_atoms_ang": ["Ta 0.95 0.47 -2.24", "Ta -1.58 -1.04 -2.28", "Ta 1.02 -2.50 -2.26", "Ta 1.01 3.44 -2.27", "Ta 3.53 -1.00 -2.27", "Ta -1.56 1.97 -2.24", "Ta -4.10 0.48 -2.25", "Ta -1.54 -3.94 -2.23"]}}, "lone_adatom": {"binding_against_the_free_atom_eV": {"PBEsol": 3.76, "r²SCAN+rVV10": 3.61, "RPBE": 3.02}, "in_PBEsol": {"each_atom's_nearest_in_the_slab_ang": ["Ta 2.65, Ta 2.66, Ta 2.69"], "heights_over_the_clean_slab's_highest_atom_but_H_ang": [2.05], "largest_move_of_a_slab_atom_but_H_ang": 0.02, "bader_charge_e": -0.05, "atoms'_Hirshfeld_moments_muB": [3.8], "moment_of_the_cell_muB": 3.0, "work_function_eV": 4.4}}, "free_atom's_unpaired_electrons": {"PBEsol": 5.0, "r²SCAN+rVV10": 5.0, "RPBE": 5.0}, "clean_slab_in_PBEsol": {"work_function_eV": 5.13}, "other_runs": "Those of the lone adatom, the clean slab and the other references are in this pair's record of two atoms, and each smaller cluster's in its own.", "notes_on_the_results": {"doubts": ["With 5 Mn a learned potential gave a lower structure that came too near its periodic image, such as an endless chain, so a larger cell may hold a lower and longer shape.", "The program questioned the state or energy of the lone adatom in r²SCAN+rVV10 (unconfirmed_state), the heaped cluster in r²SCAN+rVV10 (unconfirmed_state) and the clean slab in r²SCAN+rVV10 (lower_energy_magnetic_state, unconfirmed_state).", "The clean slab is magnetic in r²SCAN+rVV10, which may be an artefact, and the energies there include whatever of that magnetism the metal quenches."]}, "run_times": ["relaxations with a learned potential, and not DFT, 5 runs (89 atoms): 1 to 17 s each on one shared H100.", "search for a cluster's structures on the learned potential PET-MAD-S v1.6.0 (89 atoms): 975 s on 8 vCPUs (AMD EPYC).", "search for a cluster's structures on the learned potential PET-OMat-S v1.0.0 (89 atoms): 593 s on 8 vCPUs (AMD EPYC).", "PBEsol points of a first look at a cluster, in the DFT code, 12 runs (89 atoms): 333 to 1,153 s each on 8 vCPUs (AMD EPYC, AMD EPYC 9755, Intel Xeon).", "PBEsol points of a first look at a cluster (first steps chosen on PET-MAD-S v1.6.0, corrected to them), in the DFT code, 8 runs (89 atoms): 472 to 1,797 s each on 8 vCPUs (AMD EPYC, AMD EPYC 9755, Intel Xeon).", "PBEsol points of a first look at a cluster (first steps chosen on PET-OMat-S v1.0.0, corrected to them), in the DFT code, 5 runs (89 atoms): 556 to 1,871 s each on 8 vCPUs (AMD EPYC 9755, Intel Xeon).", "PBEsol points that relax a cluster, in the DFT code, 4 runs (89 atoms): 414 to 1,909 s each on 8 vCPUs (Intel Xeon).", "PBEsol points that relax a cluster (first steps chosen on PET-MAD-S v1.6.0, corrected to them), in the DFT code, 6 runs (89 atoms): 1,517 to 6,260 s each on 8 vCPUs (Intel Xeon).", "PBEsol points that relax a cluster (first steps chosen on PET-OMat-S v1.0.0, corrected to them), in the DFT code, 2 runs (89 atoms): 1,090 to 4,177 s each on 8 vCPUs (Intel Xeon).", "PBEsol points that relax a cluster, with the search for lower states, in the DFT code (89 atoms): 3,686 s on 16 vCPUs (Intel Xeon).", "PBEsol points that relax a cluster, with the search for lower states (first steps chosen on PET-MAD-S v1.6.0, corrected to them), in the DFT code (89 atoms): 1,656 s on 16 vCPUs (AMD EPYC).", "PBEsol points that relax a cluster, with the search for lower states (first steps chosen on PET-OMat-S v1.0.0, corrected to them), in the DFT code (89 atoms): 1,070 s on 16 vCPUs (AMD EPYC).", "r²SCAN+rVV10 points that relax a cluster, with the search for lower states, in the DFT code (89 atoms): 5,218 s on 16 vCPUs (Intel Xeon).", "RPBE points that relax a cluster, with the search for lower states, in the DFT code (89 atoms): 2,282 s on 16 vCPUs (AMD EPYC).", "PBEsol single points of a cluster lifted off its slab, with the search for lower states, in the DFT code, 2 runs (5 atoms): 72 to 113 s each on 8 vCPUs (AMD EPYC 9755).", "r²SCAN+rVV10 points that relax a cluster, with the search for lower states (first steps chosen on PET-MAD-S v1.6.0, corrected to them), in the DFT code (89 atoms): 7,903 s on 16 vCPUs (Intel Xeon).", "RPBE points that relax a cluster, with the search for lower states (first steps chosen on PET-MAD-S v1.6.0, corrected to them), in the DFT code (89 atoms): 2,226 s on 16 vCPUs (AMD EPYC)."]}